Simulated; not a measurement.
{"material": "P4/mmm TaRu(111) on P2₁/c ZrO₂(111)", "family": "metals on semiconductors and insulators", "design": {"substrate": "ZrO2", "film": "TaRu", "fit": 1}, "method": "One abrupt interface between two stoichiometric slabs in vacuum, at 0 K, with the film strained to the substrate. Indices are on the axes of each space group's standard setting. Each crystal was relaxed beforehand in r²SCAN+rVV10 in VASP. The learned potential PET-MAD ranked its faces and endings, and with D3 chose the arrangement, and but for magnetic metals and some other magnets set the film's thinning and inner displacements and each slab's far face, which DFT holds as they are. r²SCAN+rVV10 in our DFT code (PAW, 480 eV, dipole correction) relaxed up to 6 Å on each side of the interface, and the same atoms of each slab alone, for up to three pairs of endings. The values are those of the pair with the highest work of separation less the cost of its two cuts, which is the potential's less what the bare slabs gain in DFT. Band edges are those of the unstrained bulk crystals in HSE06, plus any spin–orbit shift from r²SCAN in VASP, lined up by the atoms' potentials in each slab's middle, and followed to the interface along any field there.", "check_against_measurements": {"summary": "The barriers were compared with published measurements on 249 pairs, whatever face was measured and with a pair's two barriers related by its measured gap, and were 0.45 eV off for electrons and 0.53 for holes (root mean square), with the largest misses on wide gaps. Their differences between two substrates under one metal beat predicting none, though for electrons only narrowly without the gaps of over 5 eV, but those between two metals on one substrate didn't: they were 0.44 eV off against 0.38, though 70% of those measured at 0.2 eV or more had the right sign. The works were compared with those of 62 pairs, mostly from liquid drops on ceramics or glass and then raised by 28% (the median by which the solid metals' calculated surface energies exceed their liquids' measured surface tensions), and were 0.76 J/m² too high on average, most of all on nitrides, SiC and diamond, and their differences were worse than predicting none (1.04 against 0.54 J/m²). The dipole is unchecked. Where two metals' barriers were calculated to differ by 0.65 eV or more, the measured difference was typically a third of that, so a ranking of metals is the calculation's, and may not hold in real contacts. The 25 electron barriers that were calculated at 0.6 eV or less, with 1.5 eV or more for holes, were 0.5 eV too low on average. About a fifth of the library was added after this comparison: most of its magnets, ordered alloys and semimetals, every crystal of over 24 atoms, and those with Pr, Nd or a noble gas. Eleven electron barriers with those metals, seven of them Cr's, were then 0.77 eV off, or 0.43 without Cr on BN, which was 2.2 eV too low. Three more were stopped unfinished.", "properties": {"electron barrier": {"bar": "missed, with an error in a change of substrate of 0.63 eV, against a bar of 0.40 and 1.31 for predicting no change", "least_change_taken_as_resolved": "0.65 eV"}, "hole barrier": {"bar": "missed, with an error in a change of substrate of 0.80 eV, against a bar of 0.40 and 1.71 for predicting no change", "least_change_taken_as_resolved": "0.8 eV"}}, "failed": {"a barrier's change between two metals on one substrate": "an error of 0.44 eV, against a bar of 0.40 and 0.38 for predicting no change", "work of separation": "an error in a change of 1.04 J/m², against a bar of 0.45 and 0.54 for predicting no change"}}, "known_limit": "Against measurements of liquid metals on crystals with a gap, this method's works of separation did worse than predicting no change. They are those of ideal, clean faces, and can be many times the measured ones, above all on diamond, SiC and nitrides.", "warnings": ["Nothing tests how far the two crystals would react in time, or whether this interface could be grown. Other faces, endings or oxygen contents can give very different values."], "caution": "Some of these results are doubtful; see the notes after them.", "substrate": {"formula": "ZrO2", "space_group": "P2_1/c", "lattice_lengths_A": [5.141, 5.22, 5.318], "face": "(111)", "cells_in_the_ending": 1, "outer_planes_before_relaxing": "O₂, O₂ at 0.6 Å, Zr₃ at 1.1 Å, Zr at 1.4 Å", "on_the_relaxed_bare_face": "each element's outermost atom lies at a depth of 0.0 Å for O and 0.9 Å for Zr", "hse06_gap_eV": 5.2, "r2scan_rvv10_gap_without_spin_orbit_coupling_eV": 4.13, "spin_orbit_coupling_included": true, "bare_ionisation_energy_eV": 7.91, "bare_electron_affinity_eV": 2.71}, "film": {"formula": "TaRu", "space_group": "P4/mmm", "lattice_lengths_A": [3.042, 3.042, 3.378], "face": "(111)", "cells_in_the_ending": 1, "outer_planes_before_relaxing": "Ta, Ru at 0.9 Å, Ta at 1.8 Å, Ru at 2.7 Å", "on_the_relaxed_bare_face": "each element's outermost atom lies at a depth of 0.0 Å for Ta and 0.7 Å for Ru", "note": "The lattice lengths are the unstrained crystal's, and the bare levels the strained film's.", "bare_work_function_eV": 3.47}, "fit": "3 cells of TaRu(111) on 1 of ZrO₂(111), with [1-21] along [1-10], in 49.6 Å² and 126 atoms; the film is strained by −0.2% and −3.8% in the plane and +2.7% along its normal", "values": {"electron_barrier_eV": 0.93, "hole_barrier_eV": 4.27, "work_of_separation_J_per_m2": 2.45, "shortest_distance_across_A": 1.95, "interface_dipole_eV": -0.17}, "standard_errors": {}, "definitions": {"electron_barrier_eV": "The substrate's conduction edge less the Fermi level.", "hole_barrier_eV": "The Fermi level less the substrate's valence edge.", "work_of_separation_J_per_m2": "The energy to part the interface into two relaxed slabs, with the film still strained.", "shortest_distance_across_A": "The shortest distance between an atom of the substrate and one of the film.", "interface_dipole_eV": "How far joining raises the film's levels against the substrate's, from where a common vacuum level puts them."}, "search": ["the learned potential PET-MAD, with D3's dispersion, relaxed 32 placings of 2 pairs of endings, and has a work of separation of 2.75 J/m² for this one", "ZrO₂ ends, before relaxing and in one cell of its face, in O₂, O₂ at 0.6 Å, Zr₃ at 1.1 Å, Zr at 1.4 Å", "TaRu ends, before relaxing and in one cell of its face, in Ta, Ru at 0.9 Å, Ta at 1.8 Å, Ru at 2.7 Å"], "other_endings": ["in the same DFT with TaRu ending in Ru, Ta at 0.9 Å, Ru at 1.8 Å, Ta at 2.7 Å, which ranks 0.17 J/m² behind: electron barrier 1.18 eV, hole barrier 4.02 eV, dipole +0.74 eV and work of separation 2.34 J/m², with a bare work function of 4.64 eV for TaRu and Ta–O nearest across (its joined cell's furthest atom, of Ru, moved 0.48 Å)"], "bonding": "shortest distance across 1.95 Å (Ta–O, the film's atom first); contacts within 1.17 times their covalent radii and 0.7 Å of both atoms' shortest: Ta–O 6.0 per nm² at 1.95–2.00 Å, Ru–O 2.0 per nm² at 2.16 Å", "structure": {"cell_A": [[7.327, 0.0, 0.0], [-3.116, 6.769, 0.0], [0.0, 0.0, 46.08]], "symbols": "O O O O Zr Zr Zr Zr O O O O O O O O Zr Zr Zr Zr O O O O O O O O Zr Zr Zr Zr O O O O O O O O Zr Zr Zr Zr O O O O O O O O Zr Zr Zr Zr O O O O O O O O Zr Zr Zr Zr O O O O O O O O Zr Zr Zr Zr O O O O Ru Ta Ru Ta Ru Ta Ru Ta Ru Ta Ru Ta Ru Ta Ru Ta Ru Ta Ru Ta Ru Ta Ru Ta Ru Ta Ru Ta Ru Ta Ru Ta Ru Ta Ru Ta Ru Ta Ru Ta Ru Ta", "substrate_atoms": 84, "positions_from_the_learned_potential_A": [[6.12, 1.42, 6.75], [3.18, 2.11, 7.01], [-2.03, 6.33, 7.06], [1.49, 5.47, 7.26], [3.32, 6.47, 7.7], [2.84, 0.13, 7.76], [5.08, 2.65, 7.94], [1.76, 3.42, 8.02], [3.68, 4.3, 8.36], [-0.31, 3.42, 8.4], [4.78, 0.87, 8.87], [1.82, 1.55, 9.01], [-0.54, 5.91, 9.54], [3.84, 6.56, 9.74], [1.68, 4.11, 9.97], [5.11, 3.12, 10.16], [-0.35, 4.11, 10.48], [3.6, 4.58, 10.6], [1.52, 0.55, 10.77], [5.43, 1.0, 10.88], [-0.0, 2.0, 11.21], [3.43, 0.97, 11.4], [-1.9, 5.33, 11.61], [2.57, 6.01, 11.87], [3.11, 3.56, 12.33], [0.25, 4.26, 12.59], [5.36, 1.88, 12.82], [1.46, 0.83, 13.0], [3.37, 1.81, 13.37], [-0.05, 2.28, 13.44], [2.12, 5.0, 13.6], [-1.3, 5.48, 13.68], [0.6, 6.45, 14.05], [4.04, 5.4, 14.22], [1.82, 3.02, 14.46], [-1.04, 3.73, 14.72], [-0.5, 1.24, 15.17], [3.97, 1.95, 15.43], [-1.36, 6.34, 15.66], [2.07, 5.28, 15.84], [3.97, 6.26, 16.21], [0.55, 6.74, 16.28], [5.84, 2.68, 16.44], [2.42, 3.16, 16.52], [4.32, 4.14, 16.89], [0.43, 3.08, 17.06], [5.54, 0.71, 17.3], [2.67, 1.41, 17.56], [0.11, 5.7, 18.01], [-2.76, 6.4, 18.27], [2.35, 4.03, 18.5], [5.78, 2.97, 18.68], [0.37, 3.95, 19.05], [4.27, 4.43, 19.12], [2.23, 0.37, 19.28], [6.14, 0.85, 19.36], [0.72, 1.83, 19.73], [4.15, 0.77, 19.9], [-1.19, 5.16, 20.14], [3.28, 5.87, 20.4], [3.86, 3.4, 20.91], [0.97, 4.08, 21.14], [6.09, 1.62, 21.4], [2.19, 0.67, 21.56], [4.08, 1.64, 21.88], [0.66, 2.11, 21.96], [2.83, 4.86, 22.1], [-0.6, 5.3, 22.17], [1.26, 6.28, 22.58], [4.72, 5.38, 22.73], [2.53, 2.9, 23.02], [-0.46, 3.5, 23.16], [0.4, 1.19, 23.83], [4.67, 1.69, 23.97], [-0.61, 5.95, 24.28], [2.73, 5.2, 24.34], [-2.61, 6.08, 24.7], [1.21, 6.6, 24.78], [-0.83, 2.55, 24.93], [3.03, 3.15, 25.05], [4.92, 3.96, 25.11], [0.94, 3.51, 25.65], [6.3, 0.53, 25.77], [2.99, 1.24, 25.82], [0.64, 1.18, 39.33], [3.15, 1.29, 38.75], [-1.4, 5.78, 37.66], [0.73, 1.34, 36.88], [3.18, 1.36, 35.94], [-1.29, 5.95, 34.97], [0.84, 1.53, 34.06], [3.33, 1.6, 33.13], [-1.17, 6.17, 32.19], [0.88, 1.66, 31.28], [3.33, 1.59, 30.46], [-1.44, 5.69, 29.07], [0.86, 1.68, 28.78], [0.43, 3.89, 27.53], [1.01, 5.7, 39.33], [3.52, 5.8, 38.75], [2.09, 3.52, 37.66], [1.09, 5.85, 36.88], [3.54, 5.87, 35.94], [2.19, 3.7, 34.97], [1.2, 6.04, 34.06], [3.69, 6.12, 33.13], [2.35, 3.91, 32.2], [1.28, 6.14, 31.25], [3.7, 6.32, 30.44], [2.97, 3.97, 29.01], [1.29, 6.13, 28.68], [3.11, 1.32, 27.75], [4.49, 3.44, 39.33], [-0.33, 3.54, 38.75], [5.57, 1.26, 37.66], [4.58, 3.59, 36.88], [-0.3, 3.61, 35.94], [5.67, 1.44, 34.97], [4.68, 3.78, 34.06], [-0.15, 3.86, 33.13], [5.77, 1.66, 32.23], [4.78, 3.92, 31.26], [0.04, 3.98, 30.43], [5.58, 2.33, 29.02], [4.91, 4.21, 27.24], [3.51, 6.66, 27.62]], "relaxed_positions_A": [[6.12, 1.42, 6.75], [3.18, 2.11, 7.01], [-2.03, 6.33, 7.06], [1.49, 5.47, 7.26], [3.32, 6.47, 7.7], [2.84, 0.13, 7.76], [5.08, 2.65, 7.94], [1.76, 3.42, 8.02], [3.68, 4.3, 8.36], [-0.31, 3.42, 8.4], [4.78, 0.87, 8.87], [1.82, 1.55, 9.01], [-0.54, 5.91, 9.54], [3.84, 6.56, 9.74], [1.68, 4.11, 9.97], [5.11, 3.12, 10.16], [-0.35, 4.11, 10.48], [3.6, 4.58, 10.6], [1.52, 0.55, 10.77], [5.43, 1.0, 10.88], [-0.0, 2.0, 11.21], [3.43, 0.97, 11.4], [-1.9, 5.33, 11.61], [2.57, 6.01, 11.87], [3.11, 3.56, 12.33], [0.25, 4.26, 12.59], [5.36, 1.88, 12.82], [1.46, 0.83, 13.0], [3.37, 1.81, 13.37], [-0.05, 2.28, 13.44], [2.12, 5.0, 13.6], [-1.3, 5.48, 13.68], [0.6, 6.45, 14.05], [4.04, 5.4, 14.22], [1.82, 3.02, 14.46], [-1.04, 3.73, 14.72], [-0.5, 1.24, 15.17], [3.97, 1.95, 15.43], [-1.36, 6.34, 15.66], [2.07, 5.28, 15.84], [3.97, 6.26, 16.21], [0.55, 6.74, 16.28], [5.84, 2.68, 16.44], [2.42, 3.16, 16.52], [4.32, 4.14, 16.89], [0.43, 3.08, 17.06], [5.54, 0.71, 17.3], [2.67, 1.41, 17.56], [0.11, 5.7, 18.01], [-2.76, 6.4, 18.27], [2.35, 4.03, 18.5], [5.78, 2.97, 18.68], [0.37, 3.95, 19.05], [4.27, 4.43, 19.12], [2.23, 0.37, 19.28], [6.14, 0.85, 19.36], [0.72, 1.83, 19.73], [4.15, 0.77, 19.9], [-1.19, 5.16, 20.14], [3.28, 5.87, 20.4], [3.87, 3.4, 20.87], [0.96, 4.07, 21.11], [6.09, 1.63, 21.37], [2.19, 0.68, 21.53], [4.08, 1.64, 21.89], [0.65, 2.11, 21.99], [2.83, 4.86, 22.11], [-0.61, 5.29, 22.2], [1.26, 6.28, 22.55], [4.71, 5.39, 22.71], [2.55, 2.9, 22.99], [-0.45, 3.5, 23.16], [0.42, 1.2, 23.85], [4.69, 1.68, 23.95], [-0.62, 5.96, 24.27], [2.73, 5.21, 24.31], [-2.62, 6.07, 24.74], [1.21, 6.61, 24.79], [-0.84, 2.55, 24.97], [2.98, 3.15, 25.06], [4.9, 3.96, 25.07], [0.93, 3.56, 25.63], [6.27, 0.51, 25.78], [2.99, 1.24, 25.81], [0.66, 1.28, 39.33], [3.17, 1.38, 38.76], [-1.38, 5.87, 37.67], [0.74, 1.43, 36.88], [3.19, 1.45, 35.94], [-1.28, 6.05, 34.97], [0.85, 1.62, 34.07], [3.34, 1.7, 33.13], [-1.17, 6.24, 32.2], [0.9, 1.72, 31.29], [3.32, 1.65, 30.45], [-1.51, 5.62, 29.02], [0.87, 1.73, 28.77], [0.49, 3.94, 27.54], [1.02, 5.79, 39.33], [3.53, 5.89, 38.76], [2.1, 3.62, 37.67], [1.11, 5.94, 36.88], [3.56, 5.96, 35.94], [2.2, 3.79, 34.97], [1.22, 6.14, 34.07], [3.71, 6.21, 33.13], [2.35, 4.0, 32.19], [1.27, 6.22, 31.28], [3.69, 6.4, 30.43], [2.97, 4.03, 29.08], [1.26, 6.19, 28.7], [3.1, 1.34, 27.76], [4.5, 3.54, 39.33], [-0.31, 3.64, 38.76], [5.58, 1.36, 37.67], [4.59, 3.69, 36.88], [-0.29, 3.71, 35.94], [5.68, 1.53, 34.97], [4.7, 3.88, 34.07], [-0.14, 3.96, 33.13], [5.79, 1.76, 32.2], [4.76, 4.0, 31.31], [0.03, 4.04, 30.42], [5.58, 2.41, 29.07], [4.8, 4.1, 27.23], [3.48, 6.71, 27.66]], "largest_force_eV_per_A": 0.037}, "notes_on_the_results": {"warnings": ["The joined cell has rearranged, moving an atom of Ru in TaRu by 1.3 Å, and another search could end elsewhere."]}, "run_times": ["structure search with the learned potential PET-MAD and D3 (126 atoms): 285 s on 16 vCPUs (AMD EPYC).", "r²SCAN+rVV10 potentials and edges of a bulk crystal in our DFT code (12 atoms): 6 s on 16 vCPUs (AMD EPYC).", "HSE06 band edges of a bulk crystal in our DFT code (12 atoms): 7 s on 16 vCPUs (AMD EPYC).", "r²SCAN+rVV10 relaxation of a slab in our DFT code, 5 runs (42 to 126 atoms): 77 to 839 s each on 16 vCPUs (AMD EPYC).", "r²SCAN+rVV10 single point of a slab in our DFT code, 2 runs (126 atoms): 143 to 169 s each on 60 vCPUs (AMD EPYC).", "r²SCAN+rVV10 single point of a slab in our DFT code, 3 runs (42 to 84 atoms): 53 to 89 s each on 16 vCPUs (AMD EPYC)."]}